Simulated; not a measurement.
{"material": "P6₃/mmc VP(10-10) on P4/nmm BiOCl(001)", "family": "metals on semiconductors and insulators", "design": {"substrate": "BiOCl", "film": "VP", "fit": 1}, "method": "One abrupt interface between two stoichiometric slabs in vacuum, at 0 K, with the film strained to the substrate. Indices are on the axes of each space group's standard setting. Each crystal was relaxed beforehand in r²SCAN+rVV10 in VASP. The learned potential PET-MAD ranked its faces and endings, and with D3 chose the arrangement, and but for magnetic metals and some other magnets set the film's thinning and inner displacements and each slab's far face, which DFT holds as they are. r²SCAN+rVV10 in our DFT code (PAW, 480 eV, dipole correction) relaxed up to 6 Å on each side of the interface, and the same atoms of each slab alone, for up to three pairs of endings. The values are those of the pair with the highest work of separation less the cost of its two cuts, which is the potential's less what the bare slabs gain in DFT. Band edges are those of the unstrained bulk crystals in HSE06, plus any spin–orbit shift, lined up by the atoms' potentials in each slab's middle, and followed to the interface along any field there. The spin–orbit shifts of BiOCl are HSE06's own, on that build. They're how far the whole zone's edges move, against the mean potential, when the coupling is turned on.", "check_against_measurements": {"summary": "The barriers were compared with published measurements on 249 pairs, whatever face was measured and with a pair's two barriers related by its measured gap, and were 0.45 eV off for electrons and 0.53 for holes (root mean square), with the largest misses on wide gaps. Their differences between two substrates under one metal beat predicting none, though for electrons only narrowly without the gaps of over 5 eV, but those between two metals on one substrate didn't: they were 0.44 eV off against 0.38, though 70% of those measured at 0.2 eV or more had the right sign. The works were compared with those of 62 pairs, mostly from liquid drops on ceramics or glass and then raised by 28% (the median by which the solid metals' calculated surface energies exceed their liquids' measured surface tensions), and were 0.76 J/m² too high on average, most of all on nitrides, SiC and diamond, and their differences were worse than predicting none (1.04 against 0.54 J/m²). The dipole is unchecked. Where two metals' barriers were calculated to differ by 0.65 eV or more, the measured difference was typically a third of that, so a ranking of metals is the calculation's, and may not hold in real contacts. The 25 electron barriers that were calculated at 0.6 eV or less, with 1.5 eV or more for holes, were 0.5 eV too low on average. About a fifth of the library was added after this comparison: most of its magnets, ordered alloys and semimetals, every crystal of over 24 atoms, and those with Pr, Nd or a noble gas. Eleven electron barriers with those metals, seven of them Cr's, were then 0.77 eV off, or 0.43 without Cr on BN, which was 2.2 eV too low. Three more were stopped unfinished.", "properties": {"electron barrier": {"bar": "missed, with an error in a change of substrate of 0.63 eV, against a bar of 0.40 and 1.31 for predicting no change", "least_change_taken_as_resolved": "0.65 eV"}, "hole barrier": {"bar": "missed, with an error in a change of substrate of 0.80 eV, against a bar of 0.40 and 1.71 for predicting no change", "least_change_taken_as_resolved": "0.8 eV"}}, "failed": {"a barrier's change between two metals on one substrate": "an error of 0.44 eV, against a bar of 0.40 and 0.38 for predicting no change", "work of separation": "an error in a change of 1.04 J/m², against a bar of 0.45 and 0.54 for predicting no change"}}, "known_limit": "Against measurements of liquid metals on crystals with a gap, this method's works of separation did worse than predicting no change. They are those of ideal, clean faces, and can be many times the measured ones, above all on diamond, SiC and nitrides.", "warnings": ["Nothing tests how far the two crystals would react in time, or whether this interface could be grown. Other faces, endings or oxygen contents can give very different values."], "caution": "Some of these results are doubtful; see the notes after them.", "substrate": {"formula": "BiOCl", "space_group": "P4/nmm", "lattice_lengths_A": [3.893, 3.893, 7.352], "face": "(001)", "cells_in_the_ending": 1, "outer_planes_before_relaxing": "Cl, Bi at 1.3 Å, O₂ at 2.6 Å", "on_the_relaxed_bare_face": "each element's outermost atom lies at a depth of 0.0 Å for Cl, 1.4 Å for Bi and 2.6 Å for O", "hse06_gap_eV": 3.24, "r2scan_rvv10_gap_without_spin_orbit_coupling_eV": 3.0, "spin_orbit_coupling_included": true, "bare_ionisation_energy_eV": 8.23, "bare_electron_affinity_eV": 4.98}, "film": {"formula": "VP", "space_group": "P6_3/mmc", "lattice_lengths_A": [3.137, 3.137, 6.195], "face": "(10-10)", "cells_in_the_ending": 1, "outer_planes_before_relaxing": "P, V₂ at 0.9 Å, P at 1.8 Å, P at 2.7 Å", "on_the_relaxed_bare_face": "each element's outermost atom lies at a depth of 0.0 Å for P and 1.1 Å for V", "note": "The lattice lengths are the unstrained crystal's, and the bare levels the strained film's.", "bare_work_function_eV": 4.92}, "fit": "4 cells of VP(10-10) on 5 of BiOCl(001), with [2-423] along [120], in 75.8 Å² and 170 atoms; the film is strained by −0.7% and −1.9% in the plane and +1.1% along its normal", "values": {"electron_barrier_eV": null, "hole_barrier_eV": null, "work_of_separation_J_per_m2": 0.23, "shortest_distance_across_A": 3.12, "interface_dipole_eV": null}, "standard_errors": {"electron_barrier_eV": null, "hole_barrier_eV": null, "interface_dipole_eV": null}, "definitions": {"electron_barrier_eV": "The substrate's conduction edge less the Fermi level.", "hole_barrier_eV": "The Fermi level less the substrate's valence edge.", "work_of_separation_J_per_m2": "The energy to part the interface into two relaxed slabs, with the film still strained.", "shortest_distance_across_A": "The shortest distance between an atom of the substrate and one of the film.", "interface_dipole_eV": "How far joining raises the film's levels against the substrate's, from where a common vacuum level puts them.", "standard_errors": "Rough allowances for tied endings, a field in a slab, charge in r²SCAN's bands or a semimetal's gap on the k-mesh. They aren't statistical, and leave out the method's own error."}, "search": ["the learned potential PET-MAD, with D3's dispersion, relaxed 32 placings, and has a work of separation of 0.33 J/m² for this one", "BiOCl ends, before relaxing and in one cell of its face, in Cl, Bi at 1.3 Å, O₂ at 2.6 Å", "VP ends, before relaxing and in one cell of its face, in P, V₂ at 0.9 Å, P at 1.8 Å, P at 2.7 Å"], "other_endings": [], "bonding": "shortest distance across 3.12 Å (P–Cl, the film's atom first); contacts within 1.17 times their covalent radii and 0.7 Å of both atoms' shortest: none", "structure": {"cell_A": [[3.893, 7.786, 0.0], [-7.786, 3.893, 0.0], [0.0, 0.0, 50.4]], "symbols": "Cl Bi O O Bi Cl Cl Bi O O Bi Cl Cl Bi O O Bi Cl Cl Bi O O Bi Cl Cl Bi O O Bi Cl Cl Bi O O Bi Cl Cl Bi O O Bi Cl Cl Bi O O Bi Cl Cl Bi O O Bi Cl Cl Bi O O Bi Cl Cl Bi O O Bi Cl Cl Bi O O Bi Cl Cl Bi O O Bi Cl Cl Bi O O Bi Cl Cl Bi O O Bi Cl P V V P P V V P P V V P P V V P P V V P P V V P P V V P P V V P P V V P P V V P P V V P P V V P P V V P P V V P P V V P P V V P P V V P P V V P P V V P P V V P", "substrate_atoms": 90, "positions_from_the_learned_potential_A": [[-1.95, 3.9, 7.45], [-3.9, 5.84, 8.83], [-3.89, 3.9, 10.08], [-1.95, 5.84, 10.08], [-1.95, 3.9, 11.33], [-3.89, 5.84, 12.67], [-1.95, 3.89, 14.85], [-3.89, 5.84, 16.18], [-3.89, 3.89, 17.43], [-1.95, 5.84, 17.43], [-1.95, 3.89, 18.69], [-3.89, 5.84, 20.02], [-1.95, 3.89, 22.2], [-3.9, 5.83, 23.49], [-3.89, 3.89, 24.74], [-1.94, 5.84, 24.75], [-1.93, 3.9, 25.98], [-3.87, 5.85, 27.3], [-1.95, 7.79, 7.45], [-3.9, 9.73, 8.83], [-3.89, 7.79, 10.08], [-1.95, 9.73, 10.08], [-1.95, 7.79, 11.33], [-3.89, 9.73, 12.67], [-1.95, 7.79, 14.85], [-3.89, 9.73, 16.18], [-3.89, 7.79, 17.43], [-1.95, 9.73, 17.43], [-1.95, 7.79, 18.69], [-3.89, 9.73, 20.02], [-1.95, 7.79, 22.2], [-3.9, 9.72, 23.49], [-3.9, 7.79, 24.76], [-1.95, 9.73, 24.75], [-1.95, 7.79, 25.97], [-3.8, 9.78, 27.43], [-5.84, 3.9, 7.45], [-0.0, 1.95, 8.83], [-0.0, 0.0, 10.08], [-5.84, 5.84, 10.08], [-5.84, 3.9, 11.33], [-0.0, 1.95, 12.67], [-5.84, 3.89, 14.85], [-0.0, 1.95, 16.18], [0.0, 0.0, 17.43], [-5.84, 5.84, 17.43], [-5.84, 3.89, 18.69], [-0.0, 1.95, 20.02], [-5.84, 3.89, 22.2], [-0.0, 1.95, 23.48], [3.89, 7.79, 24.77], [-5.85, 5.85, 24.77], [-5.85, 3.89, 25.98], [0.0, 1.94, 27.51], [1.95, 3.9, 7.45], [-0.0, 5.84, 8.83], [-0.0, 3.9, 10.08], [1.94, 5.84, 10.08], [1.94, 3.9, 11.33], [-0.0, 5.84, 12.67], [1.95, 3.89, 14.85], [-0.0, 5.84, 16.18], [-0.0, 3.89, 17.43], [1.95, 5.84, 17.43], [1.95, 3.89, 18.69], [-0.0, 5.84, 20.02], [1.95, 3.89, 22.2], [0.0, 5.85, 23.48], [0.01, 3.89, 24.77], [1.95, 5.84, 24.78], [1.94, 3.89, 26.0], [-0.09, 5.79, 27.43], [1.95, 7.79, 7.45], [-0.0, 9.73, 8.83], [-0.0, 7.79, 10.08], [-1.95, 1.95, 10.08], [1.94, 7.79, 11.33], [-0.0, 9.73, 12.67], [1.95, 7.79, 14.85], [-0.0, 9.73, 16.18], [-0.0, 7.79, 17.43], [-1.95, 1.95, 17.43], [1.95, 7.79, 18.69], [-0.0, 9.73, 20.02], [1.95, 7.79, 22.2], [-3.89, 1.95, 23.49], [0.01, 7.78, 24.76], [-1.93, 1.94, 24.77], [1.96, 7.79, 26.0], [-0.01, 9.72, 27.3], [-7.3, 4.36, 42.95], [-1.37, 1.47, 41.85], [-6.42, 6.27, 41.85], [-4.38, 5.33, 41.13], [-0.0, 1.93, 40.08], [2.9, 7.76, 39.22], [-5.82, 4.85, 39.22], [-3.9, 3.87, 38.29], [-7.3, 4.36, 37.42], [-1.46, 1.44, 36.49], [-6.33, 6.31, 36.49], [-4.38, 5.33, 35.56], [-0.0, 1.93, 34.69], [2.94, 7.77, 33.76], [-5.87, 4.83, 33.77], [-3.9, 3.87, 32.92], [-7.31, 4.35, 31.85], [-1.56, 1.42, 31.13], [-6.24, 6.33, 31.13], [-4.38, 5.33, 30.11], [-2.44, 9.23, 42.95], [-4.29, 10.23, 41.85], [-5.45, 3.35, 41.85], [-3.41, 2.41, 41.13], [-2.92, 10.69, 40.08], [-3.92, 8.73, 39.22], [-0.96, 9.72, 39.22], [0.97, 8.74, 38.29], [-2.44, 9.23, 37.42], [-4.38, 10.2, 36.49], [-5.36, 3.39, 36.49], [-3.41, 2.41, 35.56], [-2.93, 10.68, 34.69], [-3.88, 8.74, 33.76], [-1.0, 9.7, 33.77], [0.98, 8.75, 32.91], [-2.44, 9.23, 31.85], [-4.48, 10.16, 31.11], [-5.25, 3.42, 31.15], [-3.41, 2.42, 30.11], [-1.46, 6.31, 42.95], [-3.31, 7.31, 41.85], [-0.58, 8.22, 41.85], [1.46, 7.28, 41.13], [-1.95, 7.77, 40.08], [-2.94, 5.81, 39.22], [0.02, 6.8, 39.22], [1.94, 5.82, 38.29], [-1.46, 6.31, 37.42], [-3.41, 7.28, 36.49], [-0.49, 8.25, 36.49], [1.46, 7.28, 35.56], [-1.95, 7.77, 34.69], [-2.9, 5.83, 33.77], [-0.02, 6.79, 33.76], [1.94, 5.82, 32.88], [-1.46, 6.3, 31.85], [-3.51, 7.25, 31.16], [-0.38, 8.28, 31.16], [1.46, 7.31, 30.05], [-0.49, 3.39, 42.95], [-2.34, 4.39, 41.85], [0.39, 5.3, 41.85], [-5.35, 8.25, 41.13], [-0.98, 4.85, 40.08], [-1.97, 2.89, 39.22], [0.99, 3.88, 39.22], [-4.87, 6.79, 38.29], [-0.49, 3.39, 37.42], [-2.44, 4.36, 36.49], [0.48, 5.33, 36.49], [-5.36, 8.25, 35.56], [-0.97, 4.85, 34.69], [-1.93, 2.91, 33.77], [0.95, 3.87, 33.76], [-4.88, 6.78, 32.91], [-0.48, 3.4, 31.85], [-2.54, 4.32, 31.15], [0.58, 5.37, 31.11], [-5.35, 8.23, 30.05]], "relaxed_positions_A": [[-1.95, 3.9, 7.45], [-3.9, 5.84, 8.83], [-3.89, 3.9, 10.08], [-1.95, 5.84, 10.08], [-1.95, 3.9, 11.33], [-3.89, 5.84, 12.67], [-1.95, 3.89, 14.85], [-3.89, 5.84, 16.18], [-3.89, 3.89, 17.43], [-1.95, 5.84, 17.43], [-1.95, 3.89, 18.69], [-3.89, 5.84, 20.02], [-1.95, 3.89, 22.2], [-3.9, 5.83, 23.52], [-3.89, 3.89, 24.75], [-1.94, 5.83, 24.75], [-1.93, 3.9, 26.01], [-3.86, 5.87, 27.26], [-1.95, 7.79, 7.45], [-3.9, 9.73, 8.83], [-3.89, 7.79, 10.08], [-1.95, 9.73, 10.08], [-1.95, 7.79, 11.33], [-3.89, 9.73, 12.67], [-1.95, 7.79, 14.85], [-3.89, 9.73, 16.18], [-3.89, 7.79, 17.43], [-1.95, 9.73, 17.43], [-1.95, 7.79, 18.69], [-3.89, 9.73, 20.02], [-1.95, 7.79, 22.2], [-3.9, 9.72, 23.52], [-3.9, 7.8, 24.76], [-1.95, 9.74, 24.75], [-1.95, 7.79, 26.0], [-3.82, 9.78, 27.38], [-5.84, 3.9, 7.45], [-0.0, 1.95, 8.83], [-0.0, 0.0, 10.08], [-5.84, 5.84, 10.08], [-5.84, 3.9, 11.33], [0.0, 1.95, 12.67], [-5.84, 3.89, 14.85], [0.0, 1.95, 16.18], [0.0, 0.0, 17.43], [-5.84, 5.84, 17.43], [-5.84, 3.89, 18.69], [0.0, 1.95, 20.02], [-5.84, 3.89, 22.2], [-0.0, 1.95, 23.52], [3.89, 7.79, 24.78], [-5.85, 5.85, 24.77], [-5.85, 3.88, 26.01], [-0.0, 1.95, 27.45], [1.95, 3.9, 7.45], [-0.0, 5.84, 8.83], [-0.0, 3.9, 10.08], [1.94, 5.84, 10.08], [1.94, 3.9, 11.33], [0.0, 5.84, 12.67], [1.95, 3.89, 14.85], [0.0, 5.84, 16.18], [0.0, 3.89, 17.43], [1.95, 5.84, 17.43], [1.95, 3.89, 18.69], [0.0, 5.84, 20.02], [1.95, 3.89, 22.2], [0.01, 5.85, 23.52], [0.0, 3.89, 24.78], [1.95, 5.84, 24.79], [1.94, 3.89, 26.03], [-0.07, 5.79, 27.37], [1.95, 7.79, 7.45], [-0.0, 9.73, 8.83], [-0.0, 7.79, 10.08], [-1.95, 1.95, 10.08], [1.94, 7.79, 11.33], [0.0, 9.73, 12.67], [1.95, 7.79, 14.85], [0.0, 9.73, 16.18], [0.0, 7.79, 17.43], [-1.95, 1.95, 17.43], [1.95, 7.79, 18.69], [0.0, 9.73, 20.02], [1.95, 7.79, 22.2], [-3.89, 1.95, 23.52], [0.01, 7.78, 24.76], [-1.93, 1.94, 24.77], [1.95, 7.79, 26.03], [-0.03, 9.7, 27.26], [-7.3, 4.36, 43.1], [-1.37, 1.47, 42.0], [-6.42, 6.27, 42.0], [-4.38, 5.33, 41.28], [-0.0, 1.93, 40.23], [2.9, 7.76, 39.37], [-5.82, 4.85, 39.37], [-3.9, 3.87, 38.44], [-7.3, 4.36, 37.57], [-1.46, 1.44, 36.64], [-6.33, 6.31, 36.64], [-4.38, 5.33, 35.71], [-0.0, 1.93, 34.82], [2.93, 7.77, 33.89], [-5.86, 4.84, 33.9], [-3.9, 3.87, 33.0], [-7.31, 4.35, 32.0], [-1.51, 1.42, 31.24], [-6.28, 6.32, 31.24], [-4.4, 5.31, 30.28], [-2.43, 9.23, 43.1], [-4.29, 10.23, 42.0], [-5.45, 3.35, 42.0], [-3.41, 2.41, 41.28], [-2.92, 10.68, 40.23], [-3.92, 8.73, 39.37], [-0.95, 9.72, 39.37], [0.97, 8.74, 38.44], [-2.44, 9.23, 37.57], [-4.38, 10.2, 36.64], [-5.35, 3.39, 36.64], [-3.41, 2.41, 35.71], [-2.92, 10.68, 34.82], [-3.88, 8.74, 33.88], [-0.99, 9.71, 33.9], [0.98, 8.74, 32.99], [-2.44, 9.22, 32.0], [-4.45, 10.17, 31.22], [-5.3, 3.4, 31.25], [-3.39, 2.43, 30.29], [-1.46, 6.31, 43.1], [-3.31, 7.31, 42.0], [-0.58, 8.22, 42.0], [1.46, 7.28, 41.28], [-1.95, 7.77, 40.23], [-2.94, 5.81, 39.37], [0.02, 6.8, 39.37], [1.94, 5.82, 38.44], [-1.46, 6.31, 37.57], [-3.41, 7.28, 36.64], [-0.49, 8.25, 36.64], [1.46, 7.28, 35.71], [-1.95, 7.77, 34.82], [-2.91, 5.83, 33.9], [-0.01, 6.79, 33.88], [1.94, 5.82, 32.98], [-1.46, 6.32, 32.0], [-3.48, 7.26, 31.24], [-0.42, 8.27, 31.24], [1.47, 7.31, 30.16], [-0.49, 3.39, 43.1], [-2.34, 4.39, 42.0], [0.39, 5.3, 42.0], [-5.35, 8.25, 41.28], [-0.98, 4.85, 40.23], [-1.97, 2.89, 39.37], [0.99, 3.88, 39.37], [-4.87, 6.79, 38.44], [-0.49, 3.39, 37.57], [-2.44, 4.36, 36.64], [0.48, 5.33, 36.64], [-5.36, 8.25, 35.71], [-0.97, 4.85, 34.82], [-1.93, 2.91, 33.9], [0.96, 3.87, 33.89], [-4.88, 6.79, 32.99], [-0.48, 3.4, 32.0], [-2.49, 4.35, 31.25], [0.55, 5.36, 31.22], [-5.37, 8.23, 30.16]], "largest_force_eV_per_A": 0.047}, "notes_on_the_results": {"warnings": ["The comparison with measurements had no search of the whole zone, and took every spin–orbit shift from r²SCAN, so it doesn't test how the edges of BiOCl are found here."], "why_null": "Values of electron_barrier_eV, hole_barrier_eV and interface_dipole_eV that aren't known to be sound are left out."}, "run_times": ["structure search with the learned potential PET-MAD and D3 (170 atoms): 507 s on 16 vCPUs (AMD EPYC).", "r²SCAN+rVV10 potentials and edges of a bulk crystal in our DFT code (6 atoms): 4 s on 16 vCPUs (AMD EPYC).", "HSE06 band edges of a bulk crystal in our DFT code (6 atoms): 6 s on 16 vCPUs (AMD EPYC).", "r²SCAN+rVV10 relaxation of a slab in our DFT code, 3 runs (80 to 170 atoms): 36 to 412 s each on 16 vCPUs (AMD EPYC).", "r²SCAN+rVV10 single point of a slab in our DFT code (170 atoms): 369 s on 60 vCPUs (Intel Xeon).", "r²SCAN+rVV10 single point of a slab in our DFT code, 2 runs (80 to 90 atoms): 56 to 84 s each on 16 vCPUs (AMD EPYC).", "HSE06 band edges of BiOCl, at listed points and over the zone, in our DFT code (6 atoms): 12 s on 16 vCPUs (AMD EPYC).", "HSE06 band edges of BiOCl over the zone, without and with spin–orbit coupling, each started from r²SCAN, in our DFT code (6 atoms): 32 s on 16 vCPUs (Intel Xeon)."]}